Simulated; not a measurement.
{"formula": "Ba3GaO", "space_group": "Pnma", "property": "Bader charges", "method": {"name": "r²SCAN+rVV10, with Bader's analysis of the density", "program": "our DFT code", "known_error": "In our tests on over 100 crystals, our DFT code's and VASP's mean charges of an element differed by 0.01 e in the median, and by about 0.3 e at most, in perchlorates, where our DFT code's match a calculation with all the electrons."}, "notes": ["A Bader charge is not an oxidation state: in a salt it's usually smaller, and in an alloy it also counts how the atoms share the space.", "Our own script averages the atoms' charges, and gives any maximum of the density on a bond between two like atoms of a non-metal or metalloid to those atoms.", "Electrons between the atoms, as in an electride, count as an atom's unless the density has a maximum there."], "values": {"mean_charges_e": {"Ba": 1.11, "Ga": -1.86, "O": -1.49}, "mean_basin_volumes_Å3": {"Ba": 30.1, "Ga": 48.7, "O": 16.3}}, "structure": {"cell": {"a": 7.641, "b": 10.701, "c": 7.594}, "sites": [["Ba", "4c", 0.005, 0.25, 0.072], ["Ba", "8d", 0.2369, 0.0361, 0.7352], ["Ga", "4c", 0.4851, 0.25, 0.9916], ["O", "4a", 0, 0, 0]], "relaxed_in": "r²SCAN+rVV10", "starting_structure": "a guess, made by putting other elements into another crystal's structure, and relaxing or resizing it with learned potentials"}, "ground_state": {"method": "r²SCAN+rVV10", "program": "our DFT code", "energy_above_hull_meV_per_atom": 0, "magnetic_order": "none"}, "run_times": {"this_property": ["Our DFT code, r²SCAN+rVV10 single point with Bader charges (20 atoms, 150 k-points): 31 s on 16 vCPUs (AMD EPYC)."]}}